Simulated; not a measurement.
{"formula": "KSrAsO4", "space_group": "P2_12_12_1", "property": "band gap", "method": {"name": "HSE06, without phonons or spin–orbit coupling, but for the values that name the coupling", "program": "dft", "known_error": "In our tests on crystals other than halides to which it gave 4 to 6 eV, HSE06 missed 14 measured band gaps by 0.4 eV on average, nearly always too narrow, and 28 edges of absorption by as much, either way."}, "notes": ["HSE06's band edges were sought on its k-mesh, at points where the ground state's bands lie at or near their edges, and where its own levels pointed to a narrower gap. So a place that symmetry doesn't fix is usually taken from those bands, and is only rough.", "Coordinates of k are in the reciprocal axes of the conventional cell."], "values": {"band_gap_eV": 6.0, "gap_type": "indirect, but nearly direct", "valence_top_at": "near k = (0, 0.17, 0)", "conduction_bottom_at": "Γ", "least_direct_gap_eV": 6.01, "least_direct_gap_at": "Γ", "band_gap_with_spin_orbit_eV": 6.0}, "structure": {"cell": {"a": 5.811, "b": 7.455, "c": 9.893}, "sites": [["K", "4a", 0.0135, 0.0892, 0.4211], ["Sr", "4a", 0.0192, 0.2493, 0.7989], ["As", "4a", 0.0162, 0.5261, 0.4166], ["O", "4a", 0.005, 0.4293, 0.5718], ["O", "4a", 0.0714, 0.7463, 0.4379], ["O", "4a", 0.233, 0.9863, 0.1669], ["O", "4a", 0.2411, 0.4437, 0.3272]], "relaxed_in": "r²SCAN", "starting_structure": "a guess, made by putting other elements into another crystal's structure, and relaxing or resizing it with learned potentials"}, "ground_state": {"method": "r²SCAN", "program": "dft", "energy_above_hull_meV_per_atom": 0, "band_gap_eV": 4.87, "magnetic_order": "none"}, "notes_on_the_results": {"notes": ["At their nearest, the two edges' k-points lie 0.14 Å⁻¹ apart.", "Spin–orbit coupling doesn't change the gap in r²SCAN on this structure, and so is taken not to change HSE06's."]}, "run_times": {"this_property": ["HSE06 single point with band energies (28 atoms, 18 k-points, bands at 7 k-points): 37 s on 16 vCPUs (AMD EPYC).", "r²SCAN+SOC single point with band energies (28 atoms, 24 k-points, with a search for the band edges over many further k-points): 2.8 min on 16 vCPUs (Intel Xeon).", "Together these used 55 vCPU-minutes.", "Of these, the runs added for a study of the band edges with spin–orbit coupling (methods run: r²SCAN+SOC) used 45 vCPU-minutes.", "A calculation may also rest on runs that weren't added for it."]}}